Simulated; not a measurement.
{"property": "nucleation of a metal on a surface: a small cluster, flat against heaped", "metal": "Zn", "atoms": 5, "substrate": "monolayer MoS₂", "series": ["Zn clusters on monolayer MoS₂, by the number of atoms", "Clusters of 5 atoms on monolayer MoS₂, by the metal", "Clusters of 5 Zn atoms, by the substrate"], "slab": "It's one free-standing layer. Its cell has 48 atoms.", "method": "Plane-wave PAW DFT, with a dipole correction, a 2×2 k-mesh and 0.03 eV of Gaussian smearing, from which the energies are extrapolated to none. r²SCAN+rVV10 (cutoff 450 eV) chose the structures. PBEsol (420 eV) and rev-vdW-DF2 (420 eV) relaxed those again wherever they give a value, with no wider search. Each of these has its own lattice constant. In the DFT code each final energy had a search for lower electronic states with collinear spins, which doesn't try every magnetic order. There is no spin–orbit, zero-point or thermal term, and no vibrations were calculated. The free atom is in each method's lowest state, which needn't be the real atom's.", "search": "The learned potentials PET-MAD-S v1.6.0 and PET-OMat-S v1.0.0 (with D3) and a third one relaxed 490 random, grown and altered starts, and any that split or came within 4.3 Å of its periodic image was dropped. r²SCAN+rVV10 at 450 eV on a 1×1 k-mesh shifted off Γ began to relax 21 of their low structures, and went on with 8, of which 4 had the full settings. A potential also chose some of the relaxations' steps, but every structure here ends on DFT's own forces (at most 0.06 eV/Å, or 0.08 in the other relaxed methods).", "definitions": "A cluster is heaped if an atom sits on top of others, or stands over 1.2 Å above one and clearly further from the slab, so an upright one counts. Any other is called flat, and can be tilted, puckered or even three-dimensional. Either may be a saddle. One under which a bond of the slab has parted counts apart, as reacted. Reactions, alloying and defects weren't searched for. But for their difference, the energies are of the lower of flat and heaped, and a positive binding is a gain.", "known_errors": "This method missed our own marks against measurements. In r²SCAN+rVV10, dimers' binding on metals had a median error of 47% (0.09 eV; always guessing the measured median gives 34%), too strong in 6 of 14, with the right sign in 10 of 11 changes over 0.1 eV. Lone atoms' binding, nearly all on metals, had a median error of 26% (0.53 eV; always guessing the measured median gives 15%), too strong in 21 of 26, with the right sign in 48 of 62 changes over 0.1 eV. Whether the flat cluster of six is the lower gave the observed wetting in 50 of 59 pairs, and wrongly said 'wets' in 9 and 'does not wet' in 0, while guessing that metals alone are wetted gets 50. No nitride, silica or passivated face was among these. A search of twice the effort from another seed, on 25 random pairs of this sort, ended over 0.1 eV lower for 8 of 129 structures and as much higher for 1 (by at most 1.2 eV, or 11% of that one's binding against free atoms). It found 6 forms that the first hadn't, and missed 3. With a denser mesh (and a metal one layer thicker) or a wider sheet, the binding per atom of 12 clusters of four against free atoms moved by at most 0.09 eV (2%). Heaped less flat moved by at most 0.11 eV (10% of its mean size), but for one case whose new search missed the lowest heap, by 2.0 eV.", "doubts": ["Some of these results are doubtful; see the notes after them."], "energies_eV": {"heaped less flat, for the whole cluster (positive if flat is lower)": {"r²SCAN+rVV10": 0.12, "PBEsol": 0.14, "rev-vdW-DF2": 0.12}, "binding per atom, against lone adatoms": {"r²SCAN+rVV10": 0.37, "PBEsol": 0.38, "rev-vdW-DF2": 0.18}, "binding of the last atom, against a lone adatom": {"r²SCAN+rVV10": 0.56, "PBEsol": 0.55, "rev-vdW-DF2": 0.29}, "energy per atom over the bulk metal": {"r²SCAN+rVV10": 1.13, "PBEsol": 1.05, "rev-vdW-DF2": 0.77}, "binding per atom, against free atoms": {"r²SCAN+rVV10": 0.56, "PBEsol": 0.54, "rev-vdW-DF2": 0.34}, "binding against two clusters, of 3 and 2 atoms": {"r²SCAN+rVV10": 0.74, "PBEsol": 0.7, "rev-vdW-DF2": 0.37}}, "agreement_on_the_sign": {"heaped less flat, for the whole cluster (positive if flat is lower)": "all 3 methods agree", "binding per atom, against lone adatoms": "all 3 methods agree"}, "structures_in_r²SCAN+rVV10": {"surface_cell_ang": [[12.69, 0.0], [6.34, 10.99]], "flat": {"shape": "planar", "raised_atoms": 0, "distances_between_neighbours_ang": [2.54, 2.54, 2.59, 2.59, 2.69, 2.9, 2.96], "each_atom's_nearest_in_the_slab_ang": ["S 2.89, S 3.05, S 3.06", "S 2.85, S 3.01, S 3.22", "S 2.87", "S 2.84, S 3.03", "S 2.88"], "heights_over_the_clean_slab's_highest_atom_but_H_ang": [2.37, 2.39, 2.59, 2.41, 2.6], "largest_move_of_a_slab_atom_but_H_ang": 0.04, "bader_charge_e": 0.69, "atoms'_Hirshfeld_moments_muB": [0.0, 0.0, 0.0, 0.0, 0.0], "moment_of_the_cell_muB": 0.0, "highest_filled_and_lowest_empty_level_on_the_mesh_from_the_vacuum_eV": [-4.73, -3.94], "binding_within_the_cluster_lifted_off_and_frozen_eV": 0.99, "binding_of_that_frozen_cluster_to_the_slab_eV": 1.8, "distance_to_its_periodic_image_ang": 7.6, "atoms_from_its_middle_ang": ["Zn 1.03 -0.59 -0.10", "Zn -1.93 -0.46 -0.08", "Zn -0.57 -2.60 0.12", "Zn -0.54 1.85 -0.06", "Zn 2.00 1.80 0.12"], "nearest_slab_atoms_ang": ["S 0.86 1.32 -2.48", "S -0.71 -1.40 -2.48", "S 2.45 -1.41 -2.49", "S -2.29 1.33 -2.47", "S -3.87 -1.41 -2.46", "S -0.71 4.07 -2.46", "S 4.03 1.32 -2.46", "S 0.88 -4.15 -2.46"]}, "heaped": {"shape": "three-dimensional", "raised_atoms": 1, "distances_between_neighbours_ang": [2.56, 2.56, 2.58, 2.58, 2.59, 2.61, 2.62], "each_atom's_nearest_in_the_slab_ang": ["S 2.88, S 3.01, S 3.12", "S 3.40", "S 2.83, S 2.87, S 3.05", "S 3.22", "S 4.96"], "heights_over_the_clean_slab's_highest_atom_but_H_ang": [2.37, 3.21, 2.27, 2.82, 4.78], "largest_move_of_a_slab_atom_but_H_ang": 0.03, "bader_charge_e": 0.49, "atoms'_Hirshfeld_moments_muB": [0.0, 0.0, 0.0, 0.0, 0.0], "moment_of_the_cell_muB": 0.0, "highest_filled_and_lowest_empty_level_on_the_mesh_from_the_vacuum_eV": [-4.98, -4.15], "binding_within_the_cluster_lifted_off_and_frozen_eV": 1.73, "binding_of_that_frozen_cluster_to_the_slab_eV": 0.94, "distance_to_its_periodic_image_ang": 8.1, "atoms_from_its_middle_ang": ["Zn 0.33 -1.75 -0.72", "Zn -0.58 0.56 0.12", "Zn -2.49 1.99 -0.82", "Zn 1.98 0.18 -0.27", "Zn 0.76 -0.98 1.69"], "nearest_slab_atoms_ang": ["S -1.12 2.99 -3.09", "S -2.71 0.24 -3.08", "S -1.13 -2.50 -3.08", "S 2.05 -2.50 -3.07", "S -4.29 2.98 -3.07", "S 0.45 0.26 -3.10", "S 3.63 0.25 -3.07"]}}, "lone_adatom": {"binding_against_the_free_atom_eV": {"r²SCAN+rVV10": 0.19, "PBEsol": 0.16, "rev-vdW-DF2": 0.16}, "in_r²SCAN+rVV10": {"each_atom's_nearest_in_the_slab_ang": ["S 3.21"], "heights_over_the_clean_slab's_highest_atom_but_H_ang": [2.64], "largest_move_of_a_slab_atom_but_H_ang": 0.01, "bader_charge_e": 0.1, "atoms'_Hirshfeld_moments_muB": [0.0], "moment_of_the_cell_muB": 0.0, "highest_filled_and_lowest_empty_level_on_the_mesh_from_the_vacuum_eV": [-5.79, -4.22]}}, "free_atom's_unpaired_electrons": {"r²SCAN+rVV10": 0.0, "PBEsol": 0.0, "rev-vdW-DF2": 0.0, "HSE06+D3(BJ)": 0.0}, "bulk_metal_cohesive_energy_eV": {"r²SCAN+rVV10": 1.69, "PBEsol": 1.58, "rev-vdW-DF2": 1.1}, "clean_slab_in_r²SCAN+rVV10": {"band_edges_from_the_vacuum_on_a_3x3_mesh_through_Gamma_eV": [-6.16, -4.39]}, "other_runs": "Those of the lone adatom, the clean slab and the other references are in this pair's record of two atoms, and each smaller cluster's in its own.", "notes_on_the_results": {"doubts": ["With 5 Zn a learned potential gave a lower structure that came too near its periodic image, such as an endless chain, so a larger cell may hold a lower and longer shape."]}, "run_times": ["relaxations with a learned potential, and not DFT, 5 runs (53 atoms): 1 to 13 s each on one shared H100.", "search for a cluster's structures on the learned potential PET-MAD-S v1.6.0 (53 atoms): 400 s on 8 vCPUs (AMD EPYC).", "search for a cluster's structures on the learned potential PET-OMat-S v1.0.0 (53 atoms): 164 s on 8 vCPUs (Intel Xeon).", "r²SCAN+rVV10 points of a first look at a cluster, in the DFT code, 10 runs (53 atoms): 74 to 147 s each on 8 vCPUs (AMD EPYC, AMD EPYC 9755, Intel Xeon).", "r²SCAN+rVV10 points of a first look at a cluster (first steps chosen on PET-MAD-S v1.6.0, corrected to them), in the DFT code, 5 runs (53 atoms): 92 to 225 s each on 8 vCPUs (AMD EPYC, AMD EPYC 9755, Intel Xeon).", "r²SCAN+rVV10 points of a first look at a cluster (first steps chosen on PET-OMat-S v1.0.0, corrected to them), in the DFT code, 6 runs (53 atoms): 95 to 233 s each on 8 vCPUs (AMD EPYC 9755, Intel Xeon).", "r²SCAN+rVV10 points that relax a cluster, in the DFT code, 7 runs (53 atoms): 49 to 138 s each on 8 vCPUs (AMD EPYC, AMD EPYC 9755, Intel Xeon).", "r²SCAN+rVV10 points that relax a cluster (first steps chosen on PET-OMat-S v1.0.0, corrected to them), in the DFT code (53 atoms): 214 s on 8 vCPUs (Intel Xeon).", "r²SCAN+rVV10 points that relax a cluster, with the search for lower states, in the DFT code, 3 runs (53 atoms): 553 to 896 s each on 16 vCPUs (AMD EPYC, Intel Xeon).", "r²SCAN+rVV10 points that relax a cluster, with the search for lower states (first steps chosen on PET-OMat-S v1.0.0, corrected to them), in the DFT code (53 atoms): 324 s on 16 vCPUs (Intel Xeon).", "PBEsol points that relax a cluster, with the search for lower states, in the DFT code (53 atoms): 79 s on 16 vCPUs (AMD EPYC).", "rev-vdW-DF2 points that relax a cluster, with the search for lower states, in the DFT code (53 atoms): 268 s on 16 vCPUs (AMD EPYC 9755).", "r²SCAN+rVV10 single points of a cluster lifted off its slab, with the search for lower states, in the DFT code, 2 runs (5 atoms): 58 to 98 s each on 8 vCPUs (AMD EPYC 9755).", "PBEsol points that relax a cluster, with the search for lower states (first steps chosen on PET-OMat-S v1.0.0, corrected to them), in the DFT code (53 atoms): 185 s on 16 vCPUs (AMD EPYC 9755).", "rev-vdW-DF2 points that relax a cluster, with the search for lower states (first steps chosen on PET-OMat-S v1.0.0, corrected to them), in the DFT code (53 atoms): 320 s on 16 vCPUs (Intel Xeon)."]}